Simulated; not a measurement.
{"material": "P6/mmm LaGa₂(10-11) on Imma SiB₃(010)", "family": "metals on semiconductors and insulators", "design": {"substrate": "SiB3", "film": "LaGa2", "fit": 1}, "method": "One abrupt interface between two stoichiometric slabs in vacuum, at 0 K, with the film strained to the substrate. Indices are on the axes of each space group's standard setting. Each crystal was relaxed beforehand in r²SCAN+rVV10 in VASP. The learned potential PET-MAD ranked its faces and endings, and with D3 chose the arrangement, and but for magnetic metals and some other magnets set the film's thinning and inner displacements and each slab's far face, which DFT holds as they are. r²SCAN+rVV10 in our DFT code (PAW, 480 eV, dipole correction) relaxed up to 6 Å on each side of the interface, and the same atoms of each slab alone, for up to three pairs of endings. The values are those of the pair with the highest work of separation less the cost of its two cuts, which is the potential's less what the bare slabs gain in DFT. Band edges are those of the unstrained bulk crystals in HSE06, plus any spin–orbit shift from r²SCAN in VASP, lined up by the atoms' potentials in each slab's middle, and followed to the interface along any field there.", "check_against_measurements": {"summary": "The barriers were compared with published measurements on 249 pairs, whatever face was measured and with a pair's two barriers related by its measured gap, and were 0.45 eV off for electrons and 0.53 for holes (root mean square), with the largest misses on wide gaps. Their differences between two substrates under one metal beat predicting none, though for electrons only narrowly without the gaps of over 5 eV, but those between two metals on one substrate didn't: they were 0.44 eV off against 0.38, though 70% of those measured at 0.2 eV or more had the right sign. The works were compared with those of 62 pairs, mostly from liquid drops on ceramics or glass and then raised by 28% (the median by which the solid metals' calculated surface energies exceed their liquids' measured surface tensions), and were 0.76 J/m² too high on average, most of all on nitrides, SiC and diamond, and their differences were worse than predicting none (1.04 against 0.54 J/m²). The dipole is unchecked. Where two metals' barriers were calculated to differ by 0.65 eV or more, the measured difference was typically a third of that, so a ranking of metals is the calculation's, and may not hold in real contacts. The 25 electron barriers that were calculated at 0.6 eV or less, with 1.5 eV or more for holes, were 0.5 eV too low on average. About a fifth of the library was added after this comparison: most of its magnets, ordered alloys and semimetals, every crystal of over 24 atoms, and those with Pr, Nd or a noble gas. Eleven electron barriers with those metals, seven of them Cr's, were then 0.77 eV off, or 0.43 without Cr on BN, which was 2.2 eV too low. Three more were stopped unfinished.", "properties": {"electron barrier": {"bar": "missed, with an error in a change of substrate of 0.63 eV, against a bar of 0.40 and 1.31 for predicting no change", "least_change_taken_as_resolved": "0.65 eV"}, "hole barrier": {"bar": "missed, with an error in a change of substrate of 0.80 eV, against a bar of 0.40 and 1.71 for predicting no change", "least_change_taken_as_resolved": "0.8 eV"}}, "failed": {"a barrier's change between two metals on one substrate": "an error of 0.44 eV, against a bar of 0.40 and 0.38 for predicting no change", "work of separation": "an error in a change of 1.04 J/m², against a bar of 0.45 and 0.54 for predicting no change"}}, "warnings": ["Only those faces of SiB₃ that have small cells were tried, so it may have one of lower energy.", "Nothing tests whether the two crystals would react, or whether this interface could be grown. Other faces, endings or oxygen contents can give very different values."], "caution": "Some of these results are doubtful; see the notes after them.", "substrate": {"formula": "SiB3", "space_group": "Imma", "lattice_lengths_A": [8.352, 12.542, 6.2], "face": "(010)", "cells_in_the_ending": 1, "outer_planes_before_relaxing": "Si₂, Si₂ at 1.2 Å, B₄ at 1.7 Å, B₄ at 2.2 Å", "hse06_gap_eV": 2.19, "r2scan_rvv10_gap_without_spin_orbit_coupling_eV": 1.53, "spin_orbit_coupling_included": false, "bare_ionisation_energy_eV": 6.72, "bare_electron_affinity_eV": 4.53}, "film": {"formula": "LaGa2", "space_group": "P6/mmm", "lattice_lengths_A": [4.283, 4.283, 4.457], "face": "(10-11)", "cells_in_the_ending": 1, "outer_planes_before_relaxing": "Ga, La at 0.5 Å, Ga at 1.0 Å, Ga at 2.9 Å", "note": "The lattice lengths are the unstrained crystal's, and the bare levels the strained film's.", "bare_work_function_eV": 3.75}, "fit": "4 cells of LaGa₂(10-11) on 2 of SiB₃(010), with [2-1-1-3] along [001], in 103.6 Å² and 316 atoms; the film is strained by +4.1% and +0.1% in the plane and −1.3% along its normal", "values": {"electron_barrier_eV": 0.75, "hole_barrier_eV": 1.44, "work_of_separation_J_per_m2": 2.19, "shortest_distance_across_A": 2.2, "interface_dipole_eV": -1.54}, "standard_errors": {}, "definitions": {"electron_barrier_eV": "The substrate's conduction edge less the Fermi level.", "hole_barrier_eV": "The Fermi level less the substrate's valence edge.", "work_of_separation_J_per_m2": "The energy to part the interface into two relaxed slabs, with the film still strained.", "shortest_distance_across_A": "The shortest distance between an atom of the substrate and one of the film.", "interface_dipole_eV": "How far joining raises the film's levels against the substrate's, from where a common vacuum level puts them."}, "search": ["the learned potential PET-MAD, with D3's dispersion, relaxed 32 placings, and has a work of separation of 2.33 J/m² for this one", "SiB₃ ends, before relaxing and in one cell of its face, in Si₂, Si₂ at 1.2 Å, B₄ at 1.7 Å, B₄ at 2.2 Å", "LaGa₂ ends, before relaxing and in one cell of its face, in Ga, La at 0.5 Å, Ga at 1.0 Å, Ga at 2.9 Å"], "other_endings": [], "bonding": "shortest distance across 2.20 Å (Ga–B, the film's atom first); contacts within 1.17 times their covalent radii and 0.7 Å of both atoms' shortest: Ga–B 1.0 per nm² at 2.20 Å, Ga–Si 7.7 per nm² at 2.34–2.57 Å, La–B 1.9 per nm² at 2.91–3.02 Å, La–Si 8.7 per nm² at 2.96–3.47 Å", "structure": {"cell_A": [[6.2, 0.0, 0.0], [0.0, 16.705, 0.0], [0.0, 0.0, 51.2]], "symbols": "Si Si Si Si B B B B B B B B B B B B B B B B B B B B B B B B Si Si Si Si Si Si Si Si B B B B B B B B B B B B B B B B B B B B B B B B Si Si Si Si Si Si Si Si B B B B B B B B B B B B B B B B B B B B B B B B Si Si Si Si Si Si Si Si B B B B B B B B B B B B B B B B B B B B B B B B Si Si Si Si Si Si Si Si B B B B B B B B B B B B B B B B B B B B B B B B Si Si Si Si Si Si Si Si B B B B B B B B B B B B B B B B B B B B B B B B Si Si Si Si Si Si Si Si B B B B B B B B B B B B B B B B B B B B B B B B Si Si Si Si Si Si Si Si B B B B B B B B B B B B B B B B B B B B B B B B Si Si Si Si Ga La Ga Ga La Ga Ga La Ga Ga La Ga Ga La Ga Ga La Ga Ga La Ga Ga La Ga Ga La Ga Ga La Ga Ga La Ga Ga La Ga Ga La Ga Ga La Ga Ga La Ga Ga La Ga Ga La Ga Ga La Ga Ga La Ga Ga La Ga", "substrate_atoms": 256, "positions_from_the_learned_potential_A": [[3.73, 2.21, 6.97], [6.02, 2.19, 6.56], [3.08, 4.14, 7.92], [6.2, 0.41, 7.96], [6.16, 3.22, 8.45], [3.13, 7.54, 8.58], [6.15, 4.95, 8.62], [3.14, 0.93, 8.45], [1.4, 4.17, 8.93], [1.7, 0.03, 8.92], [4.74, 4.17, 9.03], [4.54, 16.7, 9.03], [0.97, 2.71, 9.87], [2.12, 6.89, 9.83], [0.94, 5.65, 9.84], [2.14, 1.47, 9.87], [5.24, 5.65, 9.9], [4.07, 1.46, 9.93], [5.23, 2.71, 9.95], [4.06, 6.88, 9.9], [1.43, 4.19, 10.75], [1.66, 16.7, 10.74], [4.81, 4.18, 10.84], [4.48, 16.68, 10.83], [0.03, 5.11, 11.3], [3.07, 0.9, 11.29], [0.03, 3.27, 11.29], [3.06, 7.42, 11.28], [3.11, 4.18, 11.83], [6.18, 16.7, 11.82], [0.39, 6.11, 13.01], [2.71, 6.42, 13.01], [0.39, 2.24, 13.01], [2.71, 1.94, 13.01], [6.18, 0.0, 14.21], [3.12, 4.18, 14.21], [3.08, 7.43, 14.73], [0.02, 3.25, 14.73], [3.08, 0.93, 14.73], [0.02, 5.1, 14.73], [4.49, 0.0, 15.21], [4.81, 4.18, 15.21], [1.68, 0.0, 15.28], [1.42, 4.18, 15.28], [4.06, 6.89, 16.12], [5.24, 2.71, 16.12], [4.06, 1.46, 16.12], [5.24, 5.64, 16.12], [2.14, 1.46, 16.16], [0.96, 5.64, 16.16], [2.14, 6.89, 16.16], [0.96, 2.71, 16.16], [4.52, 0.0, 17.01], [4.78, 4.18, 17.01], [1.71, 0.0, 17.08], [1.39, 4.18, 17.08], [3.12, 0.93, 17.56], [6.18, 5.1, 17.56], [3.12, 7.43, 17.56], [6.18, 3.25, 17.56], [0.02, 0.0, 18.08], [3.08, 4.18, 18.08], [3.49, 1.94, 19.28], [5.81, 2.24, 19.28], [3.49, 6.42, 19.28], [5.81, 6.11, 19.28], [3.08, 4.18, 20.48], [0.02, 0.0, 20.48], [6.18, 3.25, 21.0], [3.12, 7.43, 21.0], [6.18, 5.1, 21.0], [3.12, 0.93, 21.0], [1.39, 4.18, 21.48], [1.71, 0.0, 21.48], [4.78, 4.18, 21.55], [4.52, 0.0, 21.55], [0.96, 2.71, 22.4], [2.14, 6.89, 22.4], [0.96, 5.64, 22.4], [2.14, 1.46, 22.4], [5.24, 5.64, 22.44], [4.06, 1.46, 22.44], [5.24, 2.71, 22.44], [4.06, 6.89, 22.44], [1.42, 4.18, 23.28], [1.68, 0.0, 23.28], [4.81, 4.18, 23.35], [4.49, 0.0, 23.35], [0.02, 5.1, 23.83], [3.08, 0.93, 23.83], [0.02, 3.25, 23.83], [3.08, 7.43, 23.83], [3.12, 4.18, 24.36], [6.18, 0.0, 24.36], [0.39, 6.11, 25.55], [2.71, 6.42, 25.55], [0.39, 2.24, 25.55], [2.71, 1.94, 25.55], [6.19, 16.69, 26.77], [3.13, 4.19, 26.74], [3.05, 7.39, 27.31], [0.04, 3.29, 27.22], [3.1, 0.89, 27.28], [0.02, 5.13, 27.29], [4.5, 16.69, 27.8], [4.82, 4.17, 27.74], [1.68, 0.01, 27.85], [1.44, 4.2, 27.79], [4.04, 6.92, 28.75], [5.26, 2.68, 28.57], [4.06, 1.47, 28.66], [5.22, 5.59, 28.73], [2.19, 1.49, 28.68], [0.97, 5.61, 28.76], [2.11, 6.93, 28.78], [1.01, 2.71, 28.6], [4.48, 8.5, 29.53], [4.8, 4.03, 29.54], [1.69, 0.12, 29.66], [1.44, 4.09, 29.58], [3.13, 0.96, 30.16], [0.01, 4.9, 30.11], [3.08, 7.63, 30.16], [0.02, 3.05, 30.0], [6.17, 8.48, 30.58], [3.13, 4.13, 30.63], [3.54, 6.23, 31.56], [5.94, 6.34, 31.42], [3.73, 10.57, 6.97], [6.02, 10.54, 6.56], [3.08, 12.5, 7.92], [6.2, 8.76, 7.96], [6.16, 11.57, 8.45], [3.13, 15.89, 8.58], [6.15, 13.3, 8.62], [3.14, 9.28, 8.45], [1.4, 12.52, 8.93], [1.7, 8.38, 8.92], [4.74, 12.52, 9.03], [4.54, 8.35, 9.03], [0.97, 11.06, 9.87], [2.12, 15.24, 9.83], [0.94, 14.0, 9.84], [2.14, 9.82, 9.87], [5.24, 14.0, 9.9], [4.07, 9.81, 9.93], [5.23, 11.06, 9.95], [4.06, 15.23, 9.9], [1.43, 12.54, 10.75], [1.66, 8.35, 10.74], [4.81, 12.54, 10.84], [4.48, 8.33, 10.83], [0.03, 13.46, 11.3], [3.07, 9.25, 11.29], [0.03, 11.63, 11.29], [3.06, 15.77, 11.28], [3.11, 12.53, 11.83], [6.18, 8.35, 11.82], [0.39, 14.46, 13.01], [2.71, 14.77, 13.01], [0.39, 10.59, 13.01], [2.71, 10.29, 13.01], [6.18, 8.35, 14.21], [3.12, 12.53, 14.21], [3.08, 15.78, 14.73], [0.02, 11.6, 14.73], [3.08, 9.28, 14.73], [0.02, 13.45, 14.73], [4.49, 8.35, 15.21], [4.81, 12.53, 15.21], [1.68, 8.35, 15.28], [1.42, 12.53, 15.28], [4.06, 15.24, 16.12], [5.24, 11.07, 16.12], [4.06, 9.82, 16.12], [5.24, 13.99, 16.12], [2.14, 9.82, 16.16], [0.96, 13.99, 16.16], [2.14, 15.24, 16.16], [0.96, 11.07, 16.16], [4.52, 8.35, 17.01], [4.78, 12.53, 17.01], [1.71, 8.35, 17.08], [1.39, 12.53, 17.08], [3.12, 9.28, 17.56], [6.18, 13.45, 17.56], [3.12, 15.78, 17.56], [6.18, 11.6, 17.56], [0.02, 8.35, 18.08], [3.08, 12.53, 18.08], [3.49, 10.29, 19.28], [5.81, 10.59, 19.28], [3.49, 14.77, 19.28], [5.81, 14.46, 19.28], [3.08, 12.53, 20.48], [0.02, 8.35, 20.48], [6.18, 11.6, 21.0], [3.12, 15.78, 21.0], [6.18, 13.45, 21.0], [3.12, 9.28, 21.0], [1.39, 12.53, 21.48], [1.71, 8.35, 21.48], [4.78, 12.53, 21.55], [4.52, 8.35, 21.55], [0.96, 11.07, 22.4], [2.14, 15.24, 22.4], [0.96, 13.99, 22.4], [2.14, 9.82, 22.4], [5.24, 13.99, 22.44], [4.06, 9.82, 22.44], [5.24, 11.07, 22.44], [4.06, 15.24, 22.44], [1.42, 12.53, 23.28], [1.68, 8.35, 23.28], [4.81, 12.53, 23.35], [4.49, 8.35, 23.35], [0.02, 13.45, 23.83], [3.08, 9.28, 23.83], [0.02, 11.6, 23.83], [3.08, 15.78, 23.83], [3.12, 12.53, 24.36], [6.18, 8.35, 24.36], [0.39, 14.46, 25.55], [2.71, 14.77, 25.55], [0.39, 10.59, 25.55], [2.71, 10.29, 25.55], [6.15, 8.33, 26.74], [3.08, 12.55, 26.73], [3.07, 15.77, 27.33], [6.19, 11.65, 27.19], [3.04, 9.22, 27.21], [6.19, 13.49, 27.28], [4.45, 8.33, 27.74], [4.79, 12.55, 27.68], [1.65, 8.33, 27.8], [1.38, 12.55, 27.8], [4.07, 15.27, 28.74], [5.22, 11.04, 28.52], [4.02, 9.85, 28.53], [5.19, 13.97, 28.69], [2.09, 9.84, 28.58], [0.92, 13.97, 28.77], [2.08, 15.28, 28.79], [0.88, 11.04, 28.6], [4.54, 0.08, 29.65], [4.71, 12.42, 29.43], [1.67, 8.47, 29.59], [1.32, 12.42, 29.57], [3.07, 9.48, 29.99], [6.08, 13.3, 30.09], [3.11, 15.85, 30.16], [6.09, 11.53, 30.02], [0.06, 0.88, 30.63], [3.04, 11.87, 30.38], [3.13, 14.24, 31.42], [5.53, 13.99, 31.85], [2.68, 0.25, 44.64], [6.13, 15.62, 44.35], [2.86, 14.5, 43.82], [0.08, 1.25, 42.2], [3.11, 0.09, 41.48], [6.14, 15.62, 41.11], [1.51, 15.03, 39.25], [6.14, 1.32, 38.79], [3.02, 0.13, 38.33], [4.45, 16.32, 36.31], [1.38, 15.13, 36.04], [6.05, 1.37, 35.39], [1.13, 0.79, 33.2], [4.33, 16.46, 32.97], [1.35, 14.97, 32.96], [4.23, 4.43, 44.64], [1.48, 3.09, 44.35], [4.41, 1.98, 43.82], [1.63, 5.42, 42.2], [4.66, 4.27, 41.48], [1.49, 3.09, 41.11], [3.06, 2.5, 39.25], [1.49, 5.49, 38.79], [4.57, 4.31, 38.33], [6.17, 3.67, 36.47], [2.89, 2.51, 35.71], [1.19, 5.55, 35.31], [3.01, 4.88, 33.64], [5.91, 3.53, 32.69], [2.97, 2.22, 32.12], [5.78, 8.6, 44.64], [3.03, 7.26, 44.35], [5.96, 6.15, 43.82], [3.18, 9.6, 42.2], [0.01, 8.45, 41.48], [3.04, 7.27, 41.11], [4.61, 6.68, 39.25], [3.04, 9.67, 38.79], [6.12, 8.49, 38.33], [1.47, 7.86, 36.45], [4.43, 6.79, 36.28], [3.03, 9.7, 35.55], [4.83, 9.09, 33.83], [1.67, 8.09, 33.05], [5.12, 6.5, 33.59], [1.13, 12.78, 44.64], [4.58, 11.44, 44.35], [1.31, 10.33, 43.82], [4.73, 13.77, 42.2], [1.56, 12.62, 41.48], [4.59, 11.44, 41.11], [6.16, 10.85, 39.25], [4.59, 13.84, 38.79], [1.47, 12.66, 38.33], [3.17, 12.03, 36.63], [0.0, 10.85, 36.04], [4.57, 13.88, 35.6], [0.04, 12.96, 33.89], [3.12, 12.04, 33.41], [5.99, 10.58, 31.99]], "relaxed_positions_A": [[3.73, 2.21, 6.97], [6.02, 2.19, 6.56], [3.08, 4.14, 7.92], [6.2, 0.41, 7.96], [6.16, 3.22, 8.45], [3.13, 7.54, 8.58], [6.15, 4.95, 8.62], [3.14, 0.93, 8.45], [1.4, 4.17, 8.93], [1.7, 0.03, 8.92], [4.74, 4.17, 9.03], [4.54, 16.7, 9.03], [0.97, 2.71, 9.87], [2.12, 6.89, 9.83], [0.94, 5.65, 9.84], [2.14, 1.47, 9.87], [5.24, 5.65, 9.9], [4.07, 1.46, 9.93], [5.23, 2.71, 9.95], [4.06, 6.88, 9.9], [1.43, 4.19, 10.75], [1.66, 16.7, 10.74], [4.81, 4.18, 10.84], [4.48, 16.68, 10.83], [0.03, 5.11, 11.3], [3.07, 0.9, 11.29], [0.03, 3.27, 11.29], [3.06, 7.42, 11.28], [3.11, 4.18, 11.83], [6.18, 16.7, 11.82], [0.39, 6.11, 13.01], [2.71, 6.42, 13.01], [0.39, 2.24, 13.01], [2.71, 1.94, 13.01], [6.18, 0.0, 14.21], [3.12, 4.18, 14.21], [3.08, 7.43, 14.73], [0.02, 3.25, 14.73], [3.08, 0.93, 14.73], [0.02, 5.1, 14.73], [4.49, 0.0, 15.21], [4.81, 4.18, 15.21], [1.68, 0.0, 15.28], [1.42, 4.18, 15.28], [4.06, 6.89, 16.12], [5.24, 2.71, 16.12], [4.06, 1.46, 16.12], [5.24, 5.64, 16.12], [2.14, 1.46, 16.16], [0.96, 5.64, 16.16], [2.14, 6.89, 16.16], [0.96, 2.71, 16.16], [4.52, 0.0, 17.01], [4.78, 4.18, 17.01], [1.71, 0.0, 17.08], [1.39, 4.18, 17.08], [3.12, 0.93, 17.56], [6.18, 5.1, 17.56], [3.12, 7.43, 17.56], [6.18, 3.25, 17.56], [0.02, 0.0, 18.08], [3.08, 4.18, 18.08], [3.49, 1.94, 19.28], [5.81, 2.24, 19.28], [3.49, 6.42, 19.28], [5.81, 6.11, 19.28], [3.08, 4.18, 20.48], [0.02, 0.0, 20.48], [6.18, 3.25, 21.0], [3.12, 7.43, 21.0], [6.18, 5.1, 21.0], [3.12, 0.93, 21.0], [1.39, 4.18, 21.48], [1.71, 0.0, 21.48], [4.78, 4.18, 21.55], [4.52, 0.0, 21.55], [0.96, 2.71, 22.4], [2.14, 6.89, 22.4], [0.96, 5.64, 22.4], [2.14, 1.46, 22.4], [5.24, 5.64, 22.44], [4.06, 1.46, 22.44], [5.24, 2.71, 22.44], [4.06, 6.89, 22.44], [1.42, 4.18, 23.28], [1.68, 0.0, 23.28], [4.81, 4.18, 23.35], [4.49, 0.0, 23.35], [0.02, 5.1, 23.83], [3.08, 0.93, 23.83], [0.02, 3.25, 23.83], [3.08, 7.43, 23.83], [3.12, 4.18, 24.36], [6.18, 0.0, 24.36], [0.39, 6.11, 25.55], [2.71, 6.42, 25.55], [0.39, 2.24, 25.55], [2.71, 1.94, 25.55], [6.19, 16.68, 26.76], [3.13, 4.19, 26.74], [3.06, 7.38, 27.31], [0.03, 3.27, 27.22], [3.1, 0.89, 27.26], [0.01, 5.12, 27.3], [4.5, 16.69, 27.79], [4.82, 4.16, 27.74], [1.68, 0.01, 27.85], [1.43, 4.19, 27.8], [4.04, 6.87, 28.73], [5.27, 2.67, 28.57], [4.08, 1.47, 28.63], [5.21, 5.57, 28.74], [2.18, 1.5, 28.65], [0.96, 5.59, 28.77], [2.11, 6.89, 28.76], [1.0, 2.7, 28.61], [4.5, 8.41, 29.54], [4.78, 4.01, 29.53], [1.67, 0.14, 29.69], [1.42, 4.08, 29.6], [3.14, 0.95, 30.02], [-0.02, 4.9, 30.13], [3.08, 7.54, 30.14], [0.01, 3.05, 30.02], [6.18, 8.43, 30.65], [3.12, 4.0, 30.66], [3.41, 6.14, 31.59], [5.91, 6.31, 31.51], [3.73, 10.57, 6.97], [6.02, 10.54, 6.56], [3.08, 12.5, 7.92], [6.2, 8.76, 7.96], [6.16, 11.57, 8.45], [3.13, 15.89, 8.58], [6.15, 13.3, 8.62], [3.14, 9.28, 8.45], [1.4, 12.52, 8.93], [1.7, 8.38, 8.92], [4.74, 12.52, 9.03], [4.54, 8.35, 9.03], [0.97, 11.06, 9.87], [2.12, 15.24, 9.83], [0.94, 14.0, 9.84], [2.14, 9.82, 9.87], [5.24, 14.0, 9.9], [4.07, 9.81, 9.93], [5.23, 11.06, 9.95], [4.06, 15.23, 9.9], [1.43, 12.54, 10.75], [1.66, 8.35, 10.74], [4.81, 12.54, 10.84], [4.48, 8.33, 10.83], [0.03, 13.46, 11.3], [3.07, 9.25, 11.29], [0.03, 11.63, 11.29], [3.06, 15.77, 11.28], [3.11, 12.53, 11.83], [6.18, 8.35, 11.82], [0.39, 14.46, 13.01], [2.71, 14.77, 13.01], [0.39, 10.59, 13.01], [2.71, 10.29, 13.01], [6.18, 8.35, 14.21], [3.12, 12.53, 14.21], [3.08, 15.78, 14.73], [0.02, 11.6, 14.73], [3.08, 9.28, 14.73], [0.02, 13.45, 14.73], [4.49, 8.35, 15.21], [4.81, 12.53, 15.21], [1.68, 8.35, 15.28], [1.42, 12.53, 15.28], [4.06, 15.24, 16.12], [5.24, 11.07, 16.12], [4.06, 9.82, 16.12], [5.24, 13.99, 16.12], [2.14, 9.82, 16.16], [0.96, 13.99, 16.16], [2.14, 15.24, 16.16], [0.96, 11.07, 16.16], [4.52, 8.35, 17.01], [4.78, 12.53, 17.01], [1.71, 8.35, 17.08], [1.39, 12.53, 17.08], [3.12, 9.28, 17.56], [6.18, 13.45, 17.56], [3.12, 15.78, 17.56], [6.18, 11.6, 17.56], [0.02, 8.35, 18.08], [3.08, 12.53, 18.08], [3.49, 10.29, 19.28], [5.81, 10.59, 19.28], [3.49, 14.77, 19.28], [5.81, 14.46, 19.28], [3.08, 12.53, 20.48], [0.02, 8.35, 20.48], [6.18, 11.6, 21.0], [3.12, 15.78, 21.0], [6.18, 13.45, 21.0], [3.12, 9.28, 21.0], [1.39, 12.53, 21.48], [1.71, 8.35, 21.48], [4.78, 12.53, 21.55], [4.52, 8.35, 21.55], [0.96, 11.07, 22.4], [2.14, 15.24, 22.4], [0.96, 13.99, 22.4], [2.14, 9.82, 22.4], [5.24, 13.99, 22.44], [4.06, 9.82, 22.44], [5.24, 11.07, 22.44], [4.06, 15.24, 22.44], [1.42, 12.53, 23.28], [1.68, 8.35, 23.28], [4.81, 12.53, 23.35], [4.49, 8.35, 23.35], [0.02, 13.45, 23.83], [3.08, 9.28, 23.83], [0.02, 11.6, 23.83], [3.08, 15.78, 23.83], [3.12, 12.53, 24.36], [6.18, 8.35, 24.36], [0.39, 14.46, 25.55], [2.71, 14.77, 25.55], [0.39, 10.59, 25.55], [2.71, 10.29, 25.55], [6.16, 8.32, 26.74], [3.08, 12.56, 26.75], [3.07, 15.76, 27.35], [6.19, 11.63, 27.22], [3.05, 9.23, 27.24], [6.2, 13.5, 27.3], [4.46, 8.32, 27.75], [4.79, 12.55, 27.7], [1.65, 8.32, 27.8], [1.37, 12.54, 27.83], [4.09, 15.28, 28.76], [5.2, 11.05, 28.56], [4.03, 9.82, 28.58], [5.21, 13.98, 28.71], [2.09, 9.82, 28.64], [0.92, 13.98, 28.79], [2.08, 15.28, 28.81], [0.88, 11.04, 28.65], [4.57, 0.11, 29.66], [4.69, 12.46, 29.45], [1.66, 8.41, 29.6], [1.31, 12.44, 29.62], [3.09, 9.32, 29.98], [6.08, 13.32, 30.12], [3.13, 15.88, 30.17], [6.05, 11.55, 30.05], [0.07, 0.9, 30.74], [3.04, 12.18, 30.53], [3.24, 14.38, 31.54], [5.65, 14.07, 31.92], [2.9, 0.32, 44.88], [6.35, 15.68, 44.59], [3.08, 14.57, 44.07], [0.3, 1.31, 42.45], [3.33, 0.16, 41.73], [6.36, 15.69, 41.36], [1.73, 15.1, 39.5], [6.36, 1.38, 39.04], [3.24, 0.2, 38.57], [4.64, 16.4, 36.58], [1.56, 15.2, 36.24], [6.3, 1.41, 35.68], [1.27, 0.88, 33.37], [4.48, 16.45, 33.28], [1.45, 15.07, 33.11], [4.45, 4.49, 44.88], [1.7, 3.15, 44.59], [4.63, 2.04, 44.07], [1.85, 5.49, 42.45], [4.88, 4.34, 41.73], [1.71, 3.16, 41.36], [3.28, 2.57, 39.5], [1.71, 5.56, 39.04], [4.79, 4.38, 38.57], [6.21, 3.78, 36.61], [3.08, 2.59, 35.98], [1.46, 5.63, 35.69], [2.95, 4.95, 33.82], [6.11, 3.64, 32.87], [3.16, 2.5, 32.67], [6.0, 8.67, 44.88], [3.25, 7.33, 44.59], [6.18, 6.22, 44.07], [3.4, 9.67, 42.45], [0.23, 8.51, 41.73], [3.26, 7.34, 41.36], [4.83, 6.75, 39.5], [3.26, 9.74, 39.04], [6.34, 8.55, 38.57], [1.64, 7.96, 36.69], [4.65, 6.86, 36.4], [3.03, 9.82, 35.66], [4.8, 9.19, 33.98], [1.63, 8.04, 33.26], [4.85, 6.62, 33.57], [1.35, 12.85, 44.88], [4.8, 11.51, 44.59], [1.53, 10.39, 44.07], [4.95, 13.84, 42.45], [1.78, 12.69, 41.73], [4.81, 11.51, 41.36], [6.38, 10.92, 39.5], [4.81, 13.91, 39.04], [1.69, 12.73, 38.57], [3.29, 12.12, 36.8], [0.07, 10.94, 36.25], [4.65, 14.02, 35.76], [0.13, 13.13, 34.07], [3.27, 12.19, 33.54], [5.46, 10.44, 31.85]], "largest_force_eV_per_A": 0.064}, "notes_on_the_results": {"known_limit": "An outer plane is only partly filled on SiB₃(010) (which keeps Si₂ of a plane of Si₄). Such a face's bare levels may be far from a real surface's, and so may the line-up where the crystals hardly bond. The crystals have begun to react or mix, which the values include, where atoms have lost at least half of their shortest bonds to their own crystal and are bonded to the other: 1 Ga of LaGa₂ (from Ga to B). Against measurements of liquid metals on crystals with a gap, this method's works of separation did worse than predicting no change. They are those of ideal, clean faces, and can be many times the measured ones, above all on diamond, SiC and nitrides. Our DFT code often warns that a k-mesh, which is shifted off Γ, lacks the crystal's symmetry. For 107 bulk crystals with that warning, the HSE06 gaps were within 0.1 eV of VASP's. Its effect on the slabs is untested.", "warnings": ["The slab of SiB₃ carries a field, by which its levels are put 0.18 eV higher at the interface than in its middle. The values are less sure for that.", "Alone, the slab of SiB₃ has states deep in its gap, as a face that isn't fully reconstructed does. Its bare levels, the dipole and the work may therefore be far from a real surface's.", "The joined cell has rearranged, moving an atom of Ga in LaGa₂ by 1.4 Å, and another search could end elsewhere."]}, "run_times": ["structure search with the learned potential PET-MAD and D3 (316 atoms): 814 s on 16 vCPUs (AMD EPYC).", "r²SCAN+rVV10 potentials and edges of a bulk crystal in our DFT code (32 atoms): 14 s on 16 vCPUs (AMD EPYC).", "HSE06 band edges of a bulk crystal in our DFT code (32 atoms): 16 s on 16 vCPUs (Intel Xeon).", "r²SCAN+rVV10 relaxation of a slab in our DFT code, 3 runs (60 to 316 atoms): 195 to 2,159 s each on 16 vCPUs (AMD EPYC, Intel Xeon).", "r²SCAN+rVV10 single point of a slab in our DFT code (316 atoms): 339 s on 60 vCPUs (Intel Xeon).", "r²SCAN+rVV10 single point of a slab in our DFT code, 2 runs (60 to 256 atoms): 74 to 268 s each on 16 vCPUs (AMD EPYC, Intel Xeon)."]}